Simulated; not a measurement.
{"series": "Thermal ALD from CoCp(CO)2 and SiHCl3 and then H2", "what_changes": "the film or its face", "about": "These values are gathered from the members' own records, and the series may have further members that aren't given here. A pair of members is compared in the methods that have both. The methods disagree on it if two put it in opposite orders, each by more than any stated margin, and it's otherwise too close to tell if one is within that margin. Signs are counted likewise. A percentage is null where the mean size is within the margin. Agreement between methods doesn't show that they're right.", "quantities": [{"quantity": "the lowest temperature at which the precursor by itself goes on depositing its metal, or a carbide, nitride, oxide or phosphide of it, in K", "methods_and_checks": ["Our own mean-field simulations of thermal ALD on one face of the film, every 25 °C from 50 to 650 °C, with rate constants from plane-wave DFT: rev-vdW-DF2's structures and vibrations, and each functional's single points. Doses are 10 Pa of the precursor for 2 s and 100 Pa of each co-reactant for 10 s. optB88-vdW is close kin to rev-vdW-DF2, and RPBE has no dispersion, which can give a molecule a false barrier to landing. The model has only the film's own surface and buries free carbon only where a quantity says so, so it can miss the decomposition that ends a real window. It assumes that by-products never return, so that an uphill cycle can run, that a dose of Si or B limits itself, and that just one layer of a compound film can react in a cycle, and mixes freely. It also assumes that H and a co-reactant's own species don't crowd the precursor's, though in DFT's layers they do. Many windows rest on that, so a note gives rev-vdW-DF2's value with shared crowding where it differs. Each cycle has its own list of steps, whose choice can change a carbon-bearing precursor's growth hundreds of times, and decide whether there is any. A full layer can jam, since a step's products need their whole size in it, which can give a false lack of growth. Growth can be very sensitive to those sizes: making one residue 7% smaller cut one cycle's a hundredfold, and giving fragments that differ only in H their own sizes, in place of one, moved some onsets by over 200 K, in several functionals alike. Growth counts as the film's where it's near its composition, the precursor doesn't go on depositing with its residues, and no one foreign solid stays favoured, with over one atom a nm² of its foreign elements on the face, through all the doses (in unlimited growth, the precursor's) of the last cycle, or of most of the last ones where they swing. One usually is after some dose, so a real film may be impure. Growth doesn't count as self-limited where a longer dose of the precursor, or of a co-reactant with Al or Zn, was found to raise the deposit steeply, to several layers. All four functionals put every checked deposition from a halide, a carbonyl or RuO4 too far uphill, by about half of its enthalpy's mean size, so a lack of growth, or etching, may be false even where they agree. This model missed our pass mark against published processes (70% of each outcome right, and temperatures within 50 K, better than guessing their median and 75% in order). So did an earlier version, whose cases guided its changes. It ran at its own doses, on flat faces, and is fitted to no case, but wasn't built blind to any. Growth counted, self-limited or not, at any temperature that the paper tried, unless one foreign solid stayed favoured. The figures are rev-vdW-DF2's. Its new cases are too few for a pass. Of 6 processes that grew the metal, it grew it in 3, but all of those are just old cases with one more dose. In 6 that grew an oxide or a nitride, it grew no metal, but nothing else either. For 7 precursors, its temperatures of decomposition were a mean 219 K from the published ones (42% of the absolute temperature; +162 K with its sign), or 120 K (23%; +40 K) if their carbon can become graphite, against 85 K for guessing their median. Many of the published ones are only upper bounds, and one is disputed. On the old cases, which are no test of the changes, it grew the metal in 19 of the 24 that did (RPBE in 4, and rev-vdW-DF2 in 2 if every adsorbate crowds every other), and wrongly in 3 of the 11 that didn't. It was off by 78 K (16%; +58 K) in 18 lowest reported temperatures of growth, against 47 K for guessing, and by 267 K (50%; +255 K) in 8 of decomposition, or 126 K (24%; +37 K) with graphite, against 86 K. Temperatures outside 50 to 650 °C count as those ends, and without graphite 9 of the 15 precursors didn't decompose below 650 °C. Most of the processes that grew the metal burn the ligands of Ru, Rh or Ir, and none confirms the model's growth from a chloride, or of a silicide or an aluminide. The model also missed our pass mark on published processes for Co, Cu, Ni, Pt, W and four nitrides, with no silicide or aluminide among them. They were listed beforehand, but the model was then changed after runs on closely related cycles, and a few weren't calculated. In rev-vdW-DF2 it grew the metal in 13 of 15 that did (7 if every adsorbate crowds every other, and 4 in RPBE), though two of those were only a Cu precursor's own decomposition. The count stayed at 13 until more of nitrogen's steps were added, which made it 14, but that came after these results had been seen, so the gain is no test. It grew the metal in just 2 of 12 more that had been set aside as poorer tests. It grew a conducting nitride in 2 of 10 that did, and only from 450 °C. Of 28 that gave an oxide, another nitride or nothing, it wrongly grew the conductor in 11 (4 with that crowding), and nothing in 14. With O₂ or O₃ as the only co-reactant, all 12 processes of Co, Cu, Ni and W really gave oxides, but it gave the metal in 7. It was off by a mean 122 K (23% of the absolute temperature; +89 K with its sign) in 11 lowest reported temperatures of growth, most of all on the nitrides, against 79 K for guessing their median. In 11 temperatures of decomposition, many only bounds and none on Cu or Ni, it was off by 264 K (51%; +264 K), or 135 K (26%; +84 K) with graphite, against 66 K. Those figures count as 650 °C the 2 that didn't grow below that, and the 7 that didn't decompose (1 with graphite)."], "members": [{"member": "CoSi(100)", "note": "No temperature can be given in r²SCAN+rVV10 and RPBE. With shared crowding, 748 K. Any metal from the precursor by itself grows at this compound face's rates, though it would soon cover the face, so such growth may be false. The precursor's carbon has no sink in the model's main runs, so any that stays shuts the face, and limits the growth by assumption. A lack of deposition by the precursor alone, or a window's upper end, is therefore no sign that it's stable. In the other limit, if its carbon can also become graphite with no barrier, which may be too easy, the precursor alone first goes on depositing at 425 °C in rev-vdW-DF2. Only bare C atoms and chains become graphite, so any other fragments can jam the face, and delay that by over 100 K.", "rev-vdW-DF2": 848.0, "optB88-vdW": 748.0}, {"member": "CoSi₂(110)", "note": "No temperature can be given in rev-vdW-DF2, r²SCAN+rVV10, optB88-vdW and RPBE. As the precursor lands, a ligand already lets go of much of its hold on the metal, so its binding includes that, and its first barriers aren't those of the whole molecule. Whether a search finds such a form is partly chance, and can make similar precursors' binding differ by over 2 eV. The precursor's carbon has no sink in the model's main runs, so any that stays shuts the face, and limits the growth by assumption. A lack of deposition by the precursor alone, or a window's upper end, is therefore no sign that it's stable. In the other limit, if its carbon can also become graphite with no barrier, which may be too easy, the precursor alone first goes on depositing at 450 °C in rev-vdW-DF2. Only bare C atoms and chains become graphite, so any other fragments can jam the face, and delay that by over 100 K."}, {"member": "CoSi₂(111)", "note": "No temperature can be given in RPBE. With shared crowding, 723 K. Any metal from the precursor by itself grows at this compound face's rates, though it would soon cover the face, so such growth may be false. The precursor's carbon has no sink in the model's main runs, so any that stays shuts the face, and limits the growth by assumption. A lack of deposition by the precursor alone, or a window's upper end, is therefore no sign that it's stable. In the other limit, if its carbon can also become graphite with no barrier, which may be too easy, the precursor alone first goes on depositing at 375 °C in rev-vdW-DF2. Only bare C atoms and chains become graphite, so any other fragments can jam the face, and delay that by over 100 K.", "rev-vdW-DF2": 823.0, "r²SCAN+rVV10": 798.0, "optB88-vdW": 848.0}], "agreement": {"margin": 25.0, "all methods": {"on_each_member's_sign": {"agree": 2, "disagree": 0}, "on_each_pair's_order": {"agree": 0, "disagree": 0, "too_close_to_tell": 1}}, "optB88-vdW against rev-vdW-DF2": {"on_each_member's_sign": {"agree": 2, "disagree": 0}, "on_each_pair's_order": {"agree": 0, "disagree": 0, "too_close_to_tell": 1}, "mean_difference": -37.5, "mean_absolute_difference_as_percent_of_the_mean_size": 7.5, "mean_absolute_difference_in_changes_between_members_as_percent_of_their_mean_size": null}}}, {"quantity": "the lowest temperature at which one dose of the precursor by itself leaves a C atom a nm² in broken ligands, in K", "methods_and_checks": ["Our own mean-field simulations of thermal ALD on one face of the film, every 25 °C from 50 to 650 °C, with rate constants from plane-wave DFT: rev-vdW-DF2's structures and vibrations, and each functional's single points. Doses are 10 Pa of the precursor for 2 s and 100 Pa of each co-reactant for 10 s. optB88-vdW is close kin to rev-vdW-DF2, and RPBE has no dispersion, which can give a molecule a false barrier to landing. The model has only the film's own surface and buries free carbon only where a quantity says so, so it can miss the decomposition that ends a real window. It assumes that by-products never return, so that an uphill cycle can run, that a dose of Si or B limits itself, and that just one layer of a compound film can react in a cycle, and mixes freely. It also assumes that H and a co-reactant's own species don't crowd the precursor's, though in DFT's layers they do. Many windows rest on that, so a note gives rev-vdW-DF2's value with shared crowding where it differs. Each cycle has its own list of steps, whose choice can change a carbon-bearing precursor's growth hundreds of times, and decide whether there is any. A full layer can jam, since a step's products need their whole size in it, which can give a false lack of growth. Growth can be very sensitive to those sizes: making one residue 7% smaller cut one cycle's a hundredfold, and giving fragments that differ only in H their own sizes, in place of one, moved some onsets by over 200 K, in several functionals alike. Growth counts as the film's where it's near its composition, the precursor doesn't go on depositing with its residues, and no one foreign solid stays favoured, with over one atom a nm² of its foreign elements on the face, through all the doses (in unlimited growth, the precursor's) of the last cycle, or of most of the last ones where they swing. One usually is after some dose, so a real film may be impure. Growth doesn't count as self-limited where a longer dose of the precursor, or of a co-reactant with Al or Zn, was found to raise the deposit steeply, to several layers. All four functionals put every checked deposition from a halide, a carbonyl or RuO4 too far uphill, by about half of its enthalpy's mean size, so a lack of growth, or etching, may be false even where they agree. This model missed our pass mark against published processes (70% of each outcome right, and temperatures within 50 K, better than guessing their median and 75% in order). So did an earlier version, whose cases guided its changes. It ran at its own doses, on flat faces, and is fitted to no case, but wasn't built blind to any. Growth counted, self-limited or not, at any temperature that the paper tried, unless one foreign solid stayed favoured. The figures are rev-vdW-DF2's. Its new cases are too few for a pass. Of 6 processes that grew the metal, it grew it in 3, but all of those are just old cases with one more dose. In 6 that grew an oxide or a nitride, it grew no metal, but nothing else either. For 7 precursors, its temperatures of decomposition were a mean 219 K from the published ones (42% of the absolute temperature; +162 K with its sign), or 120 K (23%; +40 K) if their carbon can become graphite, against 85 K for guessing their median. Many of the published ones are only upper bounds, and one is disputed. On the old cases, which are no test of the changes, it grew the metal in 19 of the 24 that did (RPBE in 4, and rev-vdW-DF2 in 2 if every adsorbate crowds every other), and wrongly in 3 of the 11 that didn't. It was off by 78 K (16%; +58 K) in 18 lowest reported temperatures of growth, against 47 K for guessing, and by 267 K (50%; +255 K) in 8 of decomposition, or 126 K (24%; +37 K) with graphite, against 86 K. Temperatures outside 50 to 650 °C count as those ends, and without graphite 9 of the 15 precursors didn't decompose below 650 °C. Most of the processes that grew the metal burn the ligands of Ru, Rh or Ir, and none confirms the model's growth from a chloride, or of a silicide or an aluminide. The model also missed our pass mark on published processes for Co, Cu, Ni, Pt, W and four nitrides, with no silicide or aluminide among them. They were listed beforehand, but the model was then changed after runs on closely related cycles, and a few weren't calculated. In rev-vdW-DF2 it grew the metal in 13 of 15 that did (7 if every adsorbate crowds every other, and 4 in RPBE), though two of those were only a Cu precursor's own decomposition. The count stayed at 13 until more of nitrogen's steps were added, which made it 14, but that came after these results had been seen, so the gain is no test. It grew the metal in just 2 of 12 more that had been set aside as poorer tests. It grew a conducting nitride in 2 of 10 that did, and only from 450 °C. Of 28 that gave an oxide, another nitride or nothing, it wrongly grew the conductor in 11 (4 with that crowding), and nothing in 14. With O₂ or O₃ as the only co-reactant, all 12 processes of Co, Cu, Ni and W really gave oxides, but it gave the metal in 7. It was off by a mean 122 K (23% of the absolute temperature; +89 K with its sign) in 11 lowest reported temperatures of growth, most of all on the nitrides, against 79 K for guessing their median. In 11 temperatures of decomposition, many only bounds and none on Cu or Ni, it was off by 264 K (51%; +264 K), or 135 K (26%; +84 K) with graphite, against 66 K. Those figures count as 650 °C the 2 that didn't grow below that, and the 7 that didn't decompose (1 with graphite)."], "members": [{"member": "CoSi(100)", "note": "Perhaps lower in rev-vdW-DF2, r²SCAN+rVV10, optB88-vdW and RPBE. Any metal from the precursor by itself grows at this compound face's rates, though it would soon cover the face, so such growth may be false. The precursor's carbon has no sink in the model's main runs, so any that stays shuts the face, and limits the growth by assumption. A lack of deposition by the precursor alone, or a window's upper end, is therefore no sign that it's stable. In the other limit, if its carbon can also become graphite with no barrier, which may be too easy, the precursor alone first goes on depositing at 425 °C in rev-vdW-DF2. Only bare C atoms and chains become graphite, so any other fragments can jam the face, and delay that by over 100 K.", "rev-vdW-DF2": 323.0, "r²SCAN+rVV10": 323.0, "optB88-vdW": 323.0, "RPBE": 323.0}, {"member": "CoSi₂(110)", "note": "Perhaps lower in rev-vdW-DF2, r²SCAN+rVV10, optB88-vdW and RPBE. As the precursor lands, a ligand already lets go of much of its hold on the metal, so its binding includes that, and its first barriers aren't those of the whole molecule. Whether a search finds such a form is partly chance, and can make similar precursors' binding differ by over 2 eV. The precursor's carbon has no sink in the model's main runs, so any that stays shuts the face, and limits the growth by assumption. A lack of deposition by the precursor alone, or a window's upper end, is therefore no sign that it's stable. In the other limit, if its carbon can also become graphite with no barrier, which may be too easy, the precursor alone first goes on depositing at 450 °C in rev-vdW-DF2. Only bare C atoms and chains become graphite, so any other fragments can jam the face, and delay that by over 100 K.", "rev-vdW-DF2": 323.0, "r²SCAN+rVV10": 323.0, "optB88-vdW": 323.0, "RPBE": 323.0}, {"member": "CoSi₂(111)", "note": "None up to 923 K in RPBE. Perhaps lower in rev-vdW-DF2, r²SCAN+rVV10 and optB88-vdW. Any metal from the precursor by itself grows at this compound face's rates, though it would soon cover the face, so such growth may be false. The precursor's carbon has no sink in the model's main runs, so any that stays shuts the face, and limits the growth by assumption. A lack of deposition by the precursor alone, or a window's upper end, is therefore no sign that it's stable. In the other limit, if its carbon can also become graphite with no barrier, which may be too easy, the precursor alone first goes on depositing at 375 °C in rev-vdW-DF2. Only bare C atoms and chains become graphite, so any other fragments can jam the face, and delay that by over 100 K.", "rev-vdW-DF2": 323.0, "r²SCAN+rVV10": 323.0, "optB88-vdW": 323.0}], "agreement": {"margin": 25.0, "all methods but RPBE": {"on_each_member's_sign": {"agree": 3, "disagree": 0}, "on_each_pair's_order": {"agree": 0, "disagree": 0, "too_close_to_tell": 3}}, "all methods": {"on_each_member's_sign": {"agree": 3, "disagree": 0}, "on_each_pair's_order": {"agree": 0, "disagree": 0, "too_close_to_tell": 3}}, "r²SCAN+rVV10 against rev-vdW-DF2": {"on_each_member's_sign": {"agree": 3, "disagree": 0}, "on_each_pair's_order": {"agree": 0, "disagree": 0, "too_close_to_tell": 3}, "mean_difference": 0.0, "mean_absolute_difference_as_percent_of_the_mean_size": 0.0, "mean_absolute_difference_in_changes_between_members_as_percent_of_their_mean_size": null}, "optB88-vdW against rev-vdW-DF2": {"on_each_member's_sign": {"agree": 3, "disagree": 0}, "on_each_pair's_order": {"agree": 0, "disagree": 0, "too_close_to_tell": 3}, "mean_difference": 0.0, "mean_absolute_difference_as_percent_of_the_mean_size": 0.0, "mean_absolute_difference_in_changes_between_members_as_percent_of_their_mean_size": null}, "RPBE against rev-vdW-DF2": {"on_each_member's_sign": {"agree": 2, "disagree": 0}, "on_each_pair's_order": {"agree": 0, "disagree": 0, "too_close_to_tell": 1}, "mean_difference": 0.0, "mean_absolute_difference_as_percent_of_the_mean_size": 0.0, "mean_absolute_difference_in_changes_between_members_as_percent_of_their_mean_size": null}}}, {"quantity": "the lowest temperature at which the precursor by itself goes on depositing if its carbon can also become graphite with no barrier, in K", "methods_and_checks": ["Our own mean-field simulations of thermal ALD on one face of the film, every 25 °C from 50 to 650 °C, with rate constants from plane-wave DFT: rev-vdW-DF2's structures and vibrations, and each functional's single points. Doses are 10 Pa of the precursor for 2 s and 100 Pa of each co-reactant for 10 s. optB88-vdW is close kin to rev-vdW-DF2, and RPBE has no dispersion, which can give a molecule a false barrier to landing. The model has only the film's own surface and buries free carbon only where a quantity says so, so it can miss the decomposition that ends a real window. It assumes that by-products never return, so that an uphill cycle can run, that a dose of Si or B limits itself, and that just one layer of a compound film can react in a cycle, and mixes freely. It also assumes that H and a co-reactant's own species don't crowd the precursor's, though in DFT's layers they do. Many windows rest on that, so a note gives rev-vdW-DF2's value with shared crowding where it differs. Each cycle has its own list of steps, whose choice can change a carbon-bearing precursor's growth hundreds of times, and decide whether there is any. A full layer can jam, since a step's products need their whole size in it, which can give a false lack of growth. Growth can be very sensitive to those sizes: making one residue 7% smaller cut one cycle's a hundredfold, and giving fragments that differ only in H their own sizes, in place of one, moved some onsets by over 200 K, in several functionals alike. Growth counts as the film's where it's near its composition, the precursor doesn't go on depositing with its residues, and no one foreign solid stays favoured, with over one atom a nm² of its foreign elements on the face, through all the doses (in unlimited growth, the precursor's) of the last cycle, or of most of the last ones where they swing. One usually is after some dose, so a real film may be impure. Growth doesn't count as self-limited where a longer dose of the precursor, or of a co-reactant with Al or Zn, was found to raise the deposit steeply, to several layers. All four functionals put every checked deposition from a halide, a carbonyl or RuO4 too far uphill, by about half of its enthalpy's mean size, so a lack of growth, or etching, may be false even where they agree. This model missed our pass mark against published processes (70% of each outcome right, and temperatures within 50 K, better than guessing their median and 75% in order). So did an earlier version, whose cases guided its changes. It ran at its own doses, on flat faces, and is fitted to no case, but wasn't built blind to any. Growth counted, self-limited or not, at any temperature that the paper tried, unless one foreign solid stayed favoured. The figures are rev-vdW-DF2's. Its new cases are too few for a pass. Of 6 processes that grew the metal, it grew it in 3, but all of those are just old cases with one more dose. In 6 that grew an oxide or a nitride, it grew no metal, but nothing else either. For 7 precursors, its temperatures of decomposition were a mean 219 K from the published ones (42% of the absolute temperature; +162 K with its sign), or 120 K (23%; +40 K) if their carbon can become graphite, against 85 K for guessing their median. Many of the published ones are only upper bounds, and one is disputed. On the old cases, which are no test of the changes, it grew the metal in 19 of the 24 that did (RPBE in 4, and rev-vdW-DF2 in 2 if every adsorbate crowds every other), and wrongly in 3 of the 11 that didn't. It was off by 78 K (16%; +58 K) in 18 lowest reported temperatures of growth, against 47 K for guessing, and by 267 K (50%; +255 K) in 8 of decomposition, or 126 K (24%; +37 K) with graphite, against 86 K. Temperatures outside 50 to 650 °C count as those ends, and without graphite 9 of the 15 precursors didn't decompose below 650 °C. Most of the processes that grew the metal burn the ligands of Ru, Rh or Ir, and none confirms the model's growth from a chloride, or of a silicide or an aluminide. The model also missed our pass mark on published processes for Co, Cu, Ni, Pt, W and four nitrides, with no silicide or aluminide among them. They were listed beforehand, but the model was then changed after runs on closely related cycles, and a few weren't calculated. In rev-vdW-DF2 it grew the metal in 13 of 15 that did (7 if every adsorbate crowds every other, and 4 in RPBE), though two of those were only a Cu precursor's own decomposition. The count stayed at 13 until more of nitrogen's steps were added, which made it 14, but that came after these results had been seen, so the gain is no test. It grew the metal in just 2 of 12 more that had been set aside as poorer tests. It grew a conducting nitride in 2 of 10 that did, and only from 450 °C. Of 28 that gave an oxide, another nitride or nothing, it wrongly grew the conductor in 11 (4 with that crowding), and nothing in 14. With O₂ or O₃ as the only co-reactant, all 12 processes of Co, Cu, Ni and W really gave oxides, but it gave the metal in 7. It was off by a mean 122 K (23% of the absolute temperature; +89 K with its sign) in 11 lowest reported temperatures of growth, most of all on the nitrides, against 79 K for guessing their median. In 11 temperatures of decomposition, many only bounds and none on Cu or Ni, it was off by 264 K (51%; +264 K), or 135 K (26%; +84 K) with graphite, against 66 K. Those figures count as 650 °C the 2 that didn't grow below that, and the 7 that didn't decompose (1 with graphite)."], "members": [{"member": "CoSi(100)", "note": "Any metal from the precursor by itself grows at this compound face's rates, though it would soon cover the face, so such growth may be false. The precursor's carbon has no sink in the model's main runs, so any that stays shuts the face, and limits the growth by assumption. A lack of deposition by the precursor alone, or a window's upper end, is therefore no sign that it's stable. In the other limit, if its carbon can also become graphite with no barrier, which may be too easy, the precursor alone first goes on depositing at 425 °C in rev-vdW-DF2. Only bare C atoms and chains become graphite, so any other fragments can jam the face, and delay that by over 100 K.", "rev-vdW-DF2": 698.0, "r²SCAN+rVV10": 723.0, "optB88-vdW": 673.0, "RPBE": 598.0}, {"member": "CoSi₂(110)", "note": "With shared crowding, 748 K. As the precursor lands, a ligand already lets go of much of its hold on the metal, so its binding includes that, and its first barriers aren't those of the whole molecule. Whether a search finds such a form is partly chance, and can make similar precursors' binding differ by over 2 eV. The precursor's carbon has no sink in the model's main runs, so any that stays shuts the face, and limits the growth by assumption. A lack of deposition by the precursor alone, or a window's upper end, is therefore no sign that it's stable. In the other limit, if its carbon can also become graphite with no barrier, which may be too easy, the precursor alone first goes on depositing at 450 °C in rev-vdW-DF2. Only bare C atoms and chains become graphite, so any other fragments can jam the face, and delay that by over 100 K.", "rev-vdW-DF2": 723.0, "r²SCAN+rVV10": 748.0, "optB88-vdW": 748.0, "RPBE": 898.0}, {"member": "CoSi₂(111)", "note": "No temperature can be given in RPBE. With shared crowding, 673 K. Any metal from the precursor by itself grows at this compound face's rates, though it would soon cover the face, so such growth may be false. The precursor's carbon has no sink in the model's main runs, so any that stays shuts the face, and limits the growth by assumption. A lack of deposition by the precursor alone, or a window's upper end, is therefore no sign that it's stable. In the other limit, if its carbon can also become graphite with no barrier, which may be too easy, the precursor alone first goes on depositing at 375 °C in rev-vdW-DF2. Only bare C atoms and chains become graphite, so any other fragments can jam the face, and delay that by over 100 K.", "rev-vdW-DF2": 648.0, "r²SCAN+rVV10": 623.0, "optB88-vdW": 623.0}], "agreement": {"margin": 25.0, "all methods but RPBE": {"on_each_member's_sign": {"agree": 3, "disagree": 0}, "on_each_pair's_order": {"agree": 2, "disagree": 0, "too_close_to_tell": 1}}, "all methods": {"on_each_member's_sign": {"agree": 3, "disagree": 0}, "on_each_pair's_order": {"agree": 2, "disagree": 0, "too_close_to_tell": 1}}, "r²SCAN+rVV10 against rev-vdW-DF2": {"on_each_member's_sign": {"agree": 3, "disagree": 0}, "on_each_pair's_order": {"agree": 2, "disagree": 0, "too_close_to_tell": 1}, "mean_difference": 8.33, "mean_absolute_difference_as_percent_of_the_mean_size": 3.6, "mean_absolute_difference_in_changes_between_members_as_percent_of_their_mean_size": 66.7}, "optB88-vdW against rev-vdW-DF2": {"on_each_member's_sign": {"agree": 3, "disagree": 0}, "on_each_pair's_order": {"agree": 2, "disagree": 0, "too_close_to_tell": 1}, "mean_difference": -8.33, "mean_absolute_difference_as_percent_of_the_mean_size": 3.6, "mean_absolute_difference_in_changes_between_members_as_percent_of_their_mean_size": 66.7}, "RPBE against rev-vdW-DF2": {"on_each_member's_sign": {"agree": 2, "disagree": 0}, "on_each_pair's_order": {"agree": 0, "disagree": 0, "too_close_to_tell": 1}, "mean_difference": 37.5, "mean_absolute_difference_as_percent_of_the_mean_size": 19.4, "mean_absolute_difference_in_changes_between_members_as_percent_of_their_mean_size": null}}}, {"quantity": "the width of the film's window of self-limited growth up to 400 °C, in K (25 for each temperature in it)", "methods_and_checks": ["Our own mean-field simulations of thermal ALD on one face of the film, every 25 °C from 50 to 650 °C, with rate constants from plane-wave DFT: rev-vdW-DF2's structures and vibrations, and each functional's single points. Doses are 10 Pa of the precursor for 2 s and 100 Pa of each co-reactant for 10 s. optB88-vdW is close kin to rev-vdW-DF2, and RPBE has no dispersion, which can give a molecule a false barrier to landing. The model has only the film's own surface and buries free carbon only where a quantity says so, so it can miss the decomposition that ends a real window. It assumes that by-products never return, so that an uphill cycle can run, that a dose of Si or B limits itself, and that just one layer of a compound film can react in a cycle, and mixes freely. It also assumes that H and a co-reactant's own species don't crowd the precursor's, though in DFT's layers they do. Many windows rest on that, so a note gives rev-vdW-DF2's value with shared crowding where it differs. Each cycle has its own list of steps, whose choice can change a carbon-bearing precursor's growth hundreds of times, and decide whether there is any. A full layer can jam, since a step's products need their whole size in it, which can give a false lack of growth. Growth can be very sensitive to those sizes: making one residue 7% smaller cut one cycle's a hundredfold, and giving fragments that differ only in H their own sizes, in place of one, moved some onsets by over 200 K, in several functionals alike. Growth counts as the film's where it's near its composition, the precursor doesn't go on depositing with its residues, and no one foreign solid stays favoured, with over one atom a nm² of its foreign elements on the face, through all the doses (in unlimited growth, the precursor's) of the last cycle, or of most of the last ones where they swing. One usually is after some dose, so a real film may be impure. Growth doesn't count as self-limited where a longer dose of the precursor, or of a co-reactant with Al or Zn, was found to raise the deposit steeply, to several layers. All four functionals put every checked deposition from a halide, a carbonyl or RuO4 too far uphill, by about half of its enthalpy's mean size, so a lack of growth, or etching, may be false even where they agree. This model missed our pass mark against published processes (70% of each outcome right, and temperatures within 50 K, better than guessing their median and 75% in order). So did an earlier version, whose cases guided its changes. It ran at its own doses, on flat faces, and is fitted to no case, but wasn't built blind to any. Growth counted, self-limited or not, at any temperature that the paper tried, unless one foreign solid stayed favoured. The figures are rev-vdW-DF2's. Its new cases are too few for a pass. Of 6 processes that grew the metal, it grew it in 3, but all of those are just old cases with one more dose. In 6 that grew an oxide or a nitride, it grew no metal, but nothing else either. For 7 precursors, its temperatures of decomposition were a mean 219 K from the published ones (42% of the absolute temperature; +162 K with its sign), or 120 K (23%; +40 K) if their carbon can become graphite, against 85 K for guessing their median. Many of the published ones are only upper bounds, and one is disputed. On the old cases, which are no test of the changes, it grew the metal in 19 of the 24 that did (RPBE in 4, and rev-vdW-DF2 in 2 if every adsorbate crowds every other), and wrongly in 3 of the 11 that didn't. It was off by 78 K (16%; +58 K) in 18 lowest reported temperatures of growth, against 47 K for guessing, and by 267 K (50%; +255 K) in 8 of decomposition, or 126 K (24%; +37 K) with graphite, against 86 K. Temperatures outside 50 to 650 °C count as those ends, and without graphite 9 of the 15 precursors didn't decompose below 650 °C. Most of the processes that grew the metal burn the ligands of Ru, Rh or Ir, and none confirms the model's growth from a chloride, or of a silicide or an aluminide. The model also missed our pass mark on published processes for Co, Cu, Ni, Pt, W and four nitrides, with no silicide or aluminide among them. They were listed beforehand, but the model was then changed after runs on closely related cycles, and a few weren't calculated. In rev-vdW-DF2 it grew the metal in 13 of 15 that did (7 if every adsorbate crowds every other, and 4 in RPBE), though two of those were only a Cu precursor's own decomposition. The count stayed at 13 until more of nitrogen's steps were added, which made it 14, but that came after these results had been seen, so the gain is no test. It grew the metal in just 2 of 12 more that had been set aside as poorer tests. It grew a conducting nitride in 2 of 10 that did, and only from 450 °C. Of 28 that gave an oxide, another nitride or nothing, it wrongly grew the conductor in 11 (4 with that crowding), and nothing in 14. With O₂ or O₃ as the only co-reactant, all 12 processes of Co, Cu, Ni and W really gave oxides, but it gave the metal in 7. It was off by a mean 122 K (23% of the absolute temperature; +89 K with its sign) in 11 lowest reported temperatures of growth, most of all on the nitrides, against 79 K for guessing their median. In 11 temperatures of decomposition, many only bounds and none on Cu or Ni, it was off by 264 K (51%; +264 K), or 135 K (26%; +84 K) with graphite, against 66 K. Those figures count as 650 °C the 2 that didn't grow below that, and the 7 that didn't decompose (1 with graphite)."], "members": [{"member": "CoSi(100)", "note": "With shared crowding, 0 K. At 375 °C rev-vdW-DF2 favours solid C after CoCp(CO)2, by 1.26 eV an atom; and C after SiHCl3, by 0.86 eV an atom. The model keeps such atoms on top, for another dose to remove, so a real film may be less pure, or that solid. Any metal from the precursor by itself grows at this compound face's rates, though it would soon cover the face, so such growth may be false. The precursor's carbon has no sink in the model's main runs, so any that stays shuts the face, and limits the growth by assumption. A lack of deposition by the precursor alone, or a window's upper end, is therefore no sign that it's stable. In the other limit, if its carbon can also become graphite with no barrier, which may be too easy, the precursor alone first goes on depositing at 425 °C in rev-vdW-DF2. Only bare C atoms and chains become graphite, so any other fragments can jam the face, and delay that by over 100 K. Up to 400 °C the film is etched as CoCl2 in only some functionals (400 °C in RPBE), so that may be their error. In rev-vdW-DF2 at 150 °C a dose converts or removes nearly all of the main solid in the one layer within reach, so with a deeper reach it might go on.", "rev-vdW-DF2": 75.0, "optB88-vdW": 0.0, "RPBE": 100.0}, {"member": "CoSi₂(110)", "note": "As the precursor lands, a ligand already lets go of much of its hold on the metal, so its binding includes that, and its first barriers aren't those of the whole molecule. Whether a search finds such a form is partly chance, and can make similar precursors' binding differ by over 2 eV. The precursor's carbon has no sink in the model's main runs, so any that stays shuts the face, and limits the growth by assumption. A lack of deposition by the precursor alone, or a window's upper end, is therefore no sign that it's stable. In the other limit, if its carbon can also become graphite with no barrier, which may be too easy, the precursor alone first goes on depositing at 450 °C in rev-vdW-DF2. Only bare C atoms and chains become graphite, so any other fragments can jam the face, and delay that by over 100 K. At 325 °C in r²SCAN+rVV10; 200 °C in optB88-vdW the cycles don't settle, but swing, and their mean is given. Such swings need the model's uniform layer, and may not be real. Up to 400 °C the film is etched as CoCl2 in only some functionals (400 °C in r²SCAN+rVV10), so that may be their error.", "rev-vdW-DF2": 0.0, "optB88-vdW": 0.0, "RPBE": 0.0}, {"member": "CoSi₂(111)", "note": "Any metal from the precursor by itself grows at this compound face's rates, though it would soon cover the face, so such growth may be false. The precursor's carbon has no sink in the model's main runs, so any that stays shuts the face, and limits the growth by assumption. A lack of deposition by the precursor alone, or a window's upper end, is therefore no sign that it's stable. In the other limit, if its carbon can also become graphite with no barrier, which may be too easy, the precursor alone first goes on depositing at 375 °C in rev-vdW-DF2. Only bare C atoms and chains become graphite, so any other fragments can jam the face, and delay that by over 100 K. Near or below the simulated amounts of Cl*, DFT's layers rebuild the face or react, so their saturation is unsure, and a real face may go on reacting.", "rev-vdW-DF2": 0.0, "optB88-vdW": 0.0, "RPBE": 0.0}]}]}